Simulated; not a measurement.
{"material": "P4₂/mcm AgTaF₆(001) on R-3m B(01-12)", "family": "junctions of semiconductors and insulators", "design": {"substrate": "B", "film": "AgTaF6", "fit": 1}, "method": "One abrupt interface between two stoichiometric slabs in vacuum, at 0 K, with the film strained to the substrate. Indices are on the axes of each space group's standard setting. Each crystal was relaxed beforehand in r²SCAN+rVV10 in VASP. The learned potential PET-MAD ranked its faces and endings, and with D3 chose the arrangement, and but for magnetic metals and some other magnets set the film's thinning and inner displacements and each slab's far face, which DFT holds as they are. r²SCAN+rVV10 in our DFT code (PAW, 480 eV, dipole correction) relaxed up to 6 Å on each side of the interface, and the same atoms of each slab alone, for up to three pairs of endings. The values are those of the pair with the highest work of separation less the cost of its two cuts, which is the potential's less what the bare slabs gain in DFT. Band edges are those of the unstrained bulk crystals in HSE06, plus any spin–orbit shift from r²SCAN in VASP, lined up by the atoms' potentials in each slab's middle, and followed to the interface along any field there.", "check_against_measurements": {"summary": "The valence offsets were compared with published measurements on 103 pairs, whatever face was measured, and the conduction offsets on 40, many of them derived from measured gaps. They were 0.91 and 0.93 eV off (root mean square). Half of the valence offsets were within 0.38 eV, but 19 missed by over 1 eV, and the worst by 3.9 eV. Sorted afterwards, those with a face that is said to be made neutral by a partly filled plane, or with a warning of a field, did no better than predicting no change, and those with a gap of over 6 eV were about 1.2 eV off. The work and the dipole are unchecked. About a fifth of the library was added after this comparison: most of its magnets, ordered alloys and semimetals, every crystal of over 24 atoms, and those with Pr, Nd or a noble gas.", "properties": {"valence offset": {"bar": "missed, with a mean error in a change of 0.92 eV, against a bar of 0.35 and 1.76 for predicting no change", "least_change_taken_as_resolved": "0.95 eV"}, "conduction offset": {"bar": "missed, with a mean error in a change of 0.70 eV, against a bar of 0.35 and 1.42 for predicting no change", "least_change_taken_as_resolved": "0.95 eV"}}}, "known_limit": "Our DFT code often warns that a k-mesh, which is shifted off Γ, lacks the crystal's symmetry. For 107 bulk crystals with that warning, the HSE06 gaps were within 0.1 eV of VASP's. Its effect on the slabs is untested.", "warnings": ["Nothing tests how far the two crystals would react in time, or whether this interface could be grown. Other faces, endings or oxygen contents can give very different values."], "caution": "Some of these results are doubtful; see the notes after them.", "substrate": {"formula": "B", "space_group": "R-3m", "lattice_lengths_A": [4.896, 4.896, 12.508], "face": "(01-12)", "cells_in_the_ending": 1, "outer_planes_before_relaxing": "B, B₂ at 0.4 Å, B₂ at 1.0 Å, B₂ at 1.6 Å", "hse06_gap_eV": 2.05, "r2scan_rvv10_gap_without_spin_orbit_coupling_eV": 1.59, "spin_orbit_coupling_included": false, "bare_ionisation_energy_eV": 5.43, "bare_electron_affinity_eV": 3.37}, "film": {"formula": "AgTaF6", "space_group": "P4_2/mcm", "lattice_lengths_A": [4.951, 4.951, 9.277], "face": "(001)", "cells_in_the_ending": 2, "outer_planes_before_relaxing": "Ag, F₄ at 1.0 Å, Ta₂F₄ at 2.3 Å", "on_the_relaxed_bare_face": "each element's outermost atom lies at a depth of 0.0 Å for F, 0.3 Å for Ag and 1.5 Å for Ta", "note": "The lattice lengths are the unstrained crystal's, and the bare levels the strained film's.", "hse06_gap_eV": 5.2, "r2scan_rvv10_gap_without_spin_orbit_coupling_eV": 3.81, "spin_orbit_coupling_included": true, "bare_ionisation_energy_eV": 8.31, "bare_electron_affinity_eV": 3.11}, "fit": "2 cells of AgTaF₆(001) on 2 of B(01-12), with [100] along [01-1-1], in 49.3 Å² and 184 atoms; the film is strained by +1.8% and −1.1% in the plane and −0.1% along its normal", "values": {"valence_offset_eV": -3.52, "conduction_offset_eV": -0.37, "work_of_separation_J_per_m2": 1.34, "shortest_distance_across_A": 1.45, "interface_dipole_eV": -0.64, "alignment": "staggered (type II), with the lower conduction edge in AgTaF₆ and the higher valence edge in B"}, "standard_errors": {}, "definitions": {"valence_offset_eV": "The film's valence edge less the substrate's.", "conduction_offset_eV": "The film's conduction edge less the substrate's.", "work_of_separation_J_per_m2": "The energy to part the interface into two relaxed slabs, with the film still strained.", "shortest_distance_across_A": "The shortest distance between an atom of the substrate and one of the film.", "interface_dipole_eV": "How far joining raises the film's levels against the substrate's, from where a common vacuum level puts them."}, "search": ["the learned potential PET-MAD, with D3's dispersion, relaxed 32 placings, and has a work of separation of 1.86 J/m² for this one", "B ends, before relaxing and in one cell of its face, in B, B₂ at 0.4 Å, B₂ at 1.0 Å, B₂ at 1.6 Å", "AgTaF₆(001) is made neutral by a partly filled outer plane, and ends, before relaxing and in 2 cells of its face, in Ag, F₄ at 1.0 Å, Ta₂F₄ at 2.3 Å"], "other_endings": [], "bonding": "shortest distance across 1.45 Å (F–B, the film's atom first); contacts within 1.17 times their covalent radii and 0.7 Å of both atoms' shortest: F–B 6.1 per nm² at 1.45–1.49 Å, Ag–B 8.1 per nm² at 2.31–2.57 Å, Ta–B 2.0 per nm² at 2.72 Å", "structure": {"cell_A": [[0.0, 5.037, 0.0], [-9.792, 0.0, 0.0], [0.0, 0.0, 50.4]], "symbols": "B B B B B B B B B B B B B B B B B B B B B B B B B B B B B B B B B B B B B B B B B B B B B B B B B B B B B B B B B B B B B B B B B B B B B B B B B B B B B B B B B B B B B B B B B B B B B B B B B B B B B B B B B B B B B B B B B B B B B B B B Ag F F F F Ta F F Ta F F F F F F Ag Ag F F F F Ta F F Ta F F F F F F Ag Ag F F F F Ta F F Ta F F F F F F Ag Ag F F F F Ta F F Ta F F F F F F Ag", "substrate_atoms": 120, "positions_from_the_learned_potential_A": [[-2.45, 2.43, 7.53], [-1.64, 3.79, 7.88], [-3.26, 3.79, 7.88], [-0.88, 2.33, 8.42], [-4.01, 2.33, 8.42], [-2.45, 1.38, 8.87], [-2.45, 4.8, 8.98], [-3.91, 3.83, 9.47], [-0.98, 3.83, 9.47], [-3.31, 2.27, 10.1], [-1.58, 2.27, 10.1], [-2.45, 3.78, 10.48], [-0.0, 4.81, 10.86], [-4.02, 1.28, 11.25], [-0.87, 1.28, 11.25], [-3.45, 4.74, 11.89], [-1.44, 4.74, 11.89], [-4.9, 3.77, 12.34], [-0.0, 2.11, 12.48], [-1.44, 1.14, 12.93], [-3.45, 1.14, 12.93], [-0.87, 4.61, 13.59], [-4.03, 4.61, 13.59], [-0.0, 1.1, 13.96], [-2.45, 2.11, 14.37], [-1.58, 3.64, 14.74], [-3.32, 3.64, 14.74], [-1.0, 2.08, 15.4], [-3.89, 2.08, 15.4], [-2.45, 1.11, 15.85], [-2.45, 4.49, 15.99], [-3.89, 3.52, 16.44], [-1.0, 3.52, 16.44], [-3.32, 1.95, 17.1], [-1.58, 1.95, 17.1], [-2.45, 3.48, 17.47], [-0.0, 4.49, 17.88], [-4.03, 0.98, 18.25], [-0.87, 0.98, 18.25], [-3.45, 4.46, 18.91], [-1.44, 4.46, 18.91], [-4.9, 3.49, 19.36], [-0.0, 1.83, 19.5], [-1.44, 0.86, 19.94], [-3.46, 0.86, 19.93], [-0.87, 4.31, 20.6], [-4.02, 4.32, 20.58], [-0.0, 0.78, 20.98], [-2.42, 1.8, 21.33], [-1.57, 3.31, 21.75], [-3.29, 3.34, 21.7], [-1.0, 1.75, 22.4], [-3.87, 1.78, 22.33], [-2.47, 0.79, 22.86], [-2.45, 4.19, 22.96], [-3.99, 3.24, 23.35], [-0.93, 3.23, 23.4], [-3.41, 1.69, 24.01], [-1.65, 1.73, 24.05], [-2.53, 3.17, 24.35], [-7.34, 2.43, 7.53], [-6.53, 3.79, 7.88], [-8.15, 3.79, 7.88], [-5.78, 2.33, 8.42], [-8.91, 2.33, 8.42], [-7.34, 1.38, 8.87], [-7.34, 4.8, 8.98], [-8.81, 3.83, 9.47], [-5.88, 3.83, 9.47], [-8.21, 2.27, 10.1], [-6.48, 2.27, 10.1], [-7.34, 3.78, 10.48], [-4.9, 4.81, 10.86], [-8.92, 1.28, 11.25], [-5.77, 1.28, 11.25], [-8.35, 4.74, 11.89], [-6.34, 4.74, 11.89], [-9.79, 3.77, 12.34], [-4.9, 2.11, 12.48], [-6.34, 1.14, 12.93], [-8.35, 1.14, 12.93], [-5.77, 4.61, 13.59], [-8.92, 4.61, 13.59], [-4.9, 1.1, 13.96], [-7.34, 2.11, 14.37], [-6.47, 3.64, 14.74], [-8.22, 3.64, 14.74], [-5.9, 2.08, 15.4], [-8.79, 2.08, 15.4], [-7.34, 1.11, 15.85], [-7.34, 4.49, 15.99], [-8.79, 3.52, 16.44], [-5.9, 3.52, 16.44], [-8.22, 1.95, 17.1], [-6.47, 1.95, 17.1], [-7.34, 3.48, 17.47], [-4.9, 4.49, 17.88], [-8.92, 0.98, 18.25], [-5.77, 0.98, 18.25], [-8.35, 4.46, 18.91], [-6.34, 4.46, 18.91], [-9.79, 3.49, 19.36], [-4.9, 1.83, 19.5], [-6.33, 0.86, 19.94], [-8.35, 0.86, 19.94], [-5.77, 4.31, 20.6], [-8.92, 4.31, 20.6], [-4.89, 0.8, 20.98], [-7.36, 1.81, 21.34], [-6.51, 3.32, 21.73], [-8.22, 3.32, 21.75], [-5.91, 1.78, 22.35], [-8.78, 1.75, 22.41], [-7.33, 0.8, 22.86], [-7.34, 4.19, 22.98], [-8.89, 3.21, 23.45], [-5.8, 3.24, 23.36], [-8.09, 1.77, 23.99], [-6.41, 1.7, 24.04], [-7.27, 3.2, 24.41], [-9.15, 0.32, 42.83], [-0.81, 3.65, 42.87], [-2.87, 2.06, 42.8], [-5.63, 3.62, 42.85], [-7.69, 2.04, 42.83], [-1.94, 2.93, 41.45], [-0.7, 1.45, 41.26], [-3.03, 4.46, 41.38], [-6.53, 2.78, 41.45], [-5.43, 1.26, 41.37], [-7.76, 4.27, 41.28], [-2.97, 2.12, 40.08], [-0.74, 3.83, 40.23], [-7.69, 1.92, 40.18], [-5.47, 3.63, 40.13], [-9.15, 0.36, 39.08], [-4.26, 0.35, 39.09], [-0.79, 1.99, 38.12], [-2.69, 3.88, 38.13], [-5.68, 1.99, 38.12], [-7.58, 3.88, 38.13], [-1.74, 2.94, 36.78], [-0.4, 4.31, 36.78], [-3.08, 1.57, 36.78], [-6.64, 2.94, 36.78], [-5.3, 4.31, 36.78], [-7.98, 1.57, 36.78], [-2.7, 3.89, 35.43], [-0.79, 2.0, 35.43], [-7.59, 3.89, 35.43], [-5.69, 2.0, 35.43], [-9.09, 0.42, 34.46], [-4.19, 0.42, 34.46], [-0.77, 3.9, 33.48], [-2.71, 1.98, 33.48], [-5.67, 3.9, 33.48], [-7.61, 1.98, 33.48], [-1.74, 2.94, 32.14], [-0.41, 1.57, 32.14], [-3.07, 4.3, 32.14], [-6.64, 2.94, 32.14], [-5.31, 1.57, 32.14], [-7.96, 4.3, 32.14], [-2.65, 2.02, 30.69], [-0.78, 3.84, 30.74], [-7.57, 2.09, 30.68], [-5.73, 3.98, 30.81], [-8.97, 0.36, 30.17], [-4.09, 0.37, 30.02], [-0.33, 1.19, 28.09], [-1.98, 3.56, 28.36], [-5.46, 2.26, 28.96], [-7.88, 3.93, 28.47], [-1.4, 2.35, 27.08], [-9.76, 3.37, 26.47], [-2.89, 1.22, 27.22], [-6.38, 3.14, 27.61], [-5.48, 4.79, 28.03], [-7.38, 1.6, 27.25], [-2.48, 3.61, 25.77], [-1.03, 1.18, 25.29], [-7.22, 3.8, 25.79], [-4.96, 2.9, 26.42], [-4.88, 0.33, 24.9]], "relaxed_positions_A": [[-2.45, 2.43, 7.53], [-1.64, 3.79, 7.88], [-3.26, 3.79, 7.88], [-0.88, 2.33, 8.42], [-4.01, 2.33, 8.42], [-2.45, 1.38, 8.87], [-2.45, 4.8, 8.98], [-3.91, 3.83, 9.47], [-0.98, 3.83, 9.47], [-3.31, 2.27, 10.1], [-1.58, 2.27, 10.1], [-2.45, 3.78, 10.48], [-0.0, 4.81, 10.86], [-4.02, 1.28, 11.25], [-0.87, 1.28, 11.25], [-3.45, 4.74, 11.89], [-1.44, 4.74, 11.89], [-4.9, 3.77, 12.34], [0.0, 2.11, 12.48], [-1.44, 1.14, 12.93], [-3.45, 1.14, 12.93], [-0.87, 4.61, 13.59], [-4.03, 4.61, 13.59], [0.0, 1.1, 13.96], [-2.45, 2.11, 14.37], [-1.58, 3.64, 14.74], [-3.32, 3.64, 14.74], [-1.0, 2.08, 15.4], [-3.89, 2.08, 15.4], [-2.45, 1.11, 15.85], [-2.45, 4.49, 15.99], [-3.89, 3.52, 16.44], [-1.0, 3.52, 16.44], [-3.32, 1.95, 17.1], [-1.58, 1.95, 17.1], [-2.45, 3.48, 17.47], [0.0, 4.49, 17.88], [-4.03, 0.98, 18.25], [-0.87, 0.98, 18.25], [-3.45, 4.46, 18.91], [-1.44, 4.46, 18.91], [-4.9, 3.49, 19.36], [0.0, 1.83, 19.5], [-1.44, 0.86, 19.95], [-3.45, 0.86, 19.96], [-0.87, 4.34, 20.6], [-4.02, 4.33, 20.61], [0.0, 0.82, 20.97], [-2.45, 1.84, 21.4], [-1.56, 3.37, 21.75], [-3.3, 3.38, 21.77], [-0.98, 1.82, 22.38], [-3.86, 1.83, 22.46], [-2.42, 0.87, 22.91], [-2.39, 4.26, 22.99], [-3.92, 3.29, 23.46], [-0.87, 3.3, 23.39], [-3.24, 1.79, 24.21], [-1.51, 1.79, 24.04], [-2.38, 3.28, 24.39], [-7.34, 2.43, 7.53], [-6.53, 3.79, 7.88], [-8.15, 3.79, 7.88], [-5.78, 2.33, 8.42], [-8.91, 2.33, 8.42], [-7.34, 1.38, 8.87], [-7.34, 4.8, 8.98], [-8.81, 3.83, 9.47], [-5.88, 3.83, 9.47], [-8.21, 2.27, 10.1], [-6.48, 2.27, 10.1], [-7.34, 3.78, 10.48], [-4.9, 4.81, 10.86], [-8.92, 1.28, 11.25], [-5.77, 1.28, 11.25], [-8.35, 4.74, 11.89], [-6.34, 4.74, 11.89], [-9.79, 3.77, 12.34], [-4.9, 2.11, 12.48], [-6.34, 1.14, 12.93], [-8.35, 1.14, 12.93], [-5.77, 4.61, 13.59], [-8.92, 4.61, 13.59], [-4.9, 1.1, 13.96], [-7.34, 2.11, 14.37], [-6.47, 3.64, 14.74], [-8.22, 3.64, 14.74], [-5.9, 2.08, 15.4], [-8.79, 2.08, 15.4], [-7.34, 1.11, 15.85], [-7.34, 4.49, 15.99], [-8.79, 3.52, 16.44], [-5.9, 3.52, 16.44], [-8.22, 1.95, 17.1], [-6.47, 1.95, 17.1], [-7.34, 3.48, 17.47], [-4.9, 4.49, 17.88], [-8.92, 0.98, 18.25], [-5.77, 0.98, 18.25], [-8.35, 4.46, 18.91], [-6.34, 4.46, 18.91], [-9.79, 3.49, 19.36], [-4.9, 1.83, 19.5], [-6.34, 0.86, 19.95], [-8.35, 0.86, 19.94], [-5.76, 4.33, 20.61], [-8.92, 4.33, 20.6], [-4.89, 0.83, 20.99], [-7.32, 1.84, 21.37], [-6.48, 3.37, 21.77], [-8.19, 3.36, 21.75], [-5.89, 1.82, 22.43], [-8.78, 1.8, 22.38], [-7.34, 0.84, 22.87], [-7.36, 4.24, 23.0], [-8.88, 3.28, 23.42], [-5.82, 3.3, 23.46], [-8.12, 1.82, 23.99], [-6.5, 1.76, 24.1], [-7.36, 3.24, 24.43], [-9.47, 0.34, 42.57], [-1.13, 3.66, 42.61], [-3.19, 2.08, 42.54], [-5.94, 3.64, 42.59], [-8.01, 2.05, 42.57], [-2.26, 2.95, 41.18], [-1.02, 1.47, 40.99], [-3.35, 4.48, 41.11], [-6.85, 2.8, 41.19], [-5.74, 1.28, 41.11], [-8.07, 4.29, 41.01], [-3.28, 2.13, 39.81], [-1.05, 3.85, 39.97], [-8.01, 1.93, 39.92], [-5.79, 3.64, 39.87], [-9.47, 0.37, 38.81], [-4.58, 0.37, 38.83], [-1.1, 2.01, 37.86], [-3.0, 3.89, 37.87], [-6.0, 2.01, 37.86], [-7.9, 3.89, 37.87], [-2.05, 2.96, 36.51], [-0.71, 4.33, 36.51], [-3.4, 1.58, 36.51], [-6.95, 2.96, 36.51], [-5.61, 4.33, 36.51], [-8.29, 1.58, 36.51], [-3.01, 3.9, 35.17], [-1.1, 2.01, 35.16], [-7.91, 3.9, 35.17], [-6.0, 2.01, 35.16], [-9.4, 0.44, 34.2], [-4.5, 0.44, 34.2], [-1.08, 3.91, 33.21], [-3.02, 2.0, 33.21], [-5.98, 3.91, 33.21], [-7.92, 2.0, 33.21], [-2.05, 2.96, 31.88], [-0.73, 1.59, 31.88], [-3.38, 4.32, 31.88], [-6.95, 2.96, 31.88], [-5.62, 1.59, 31.88], [-8.28, 4.32, 31.88], [-3.01, 1.98, 30.54], [-1.15, 3.9, 30.49], [-7.93, 2.01, 30.53], [-6.0, 4.0, 30.6], [-9.47, 0.64, 29.29], [-4.11, 0.05, 29.59], [-1.43, 0.34, 27.67], [-3.14, 2.92, 28.03], [-5.78, 2.1, 28.94], [-8.24, 3.74, 28.47], [-2.35, 1.77, 26.78], [-10.51, 2.61, 27.28], [-3.78, 0.62, 27.31], [-6.71, 2.99, 27.61], [-6.0, 4.69, 28.03], [-7.8, 1.49, 27.28], [-2.36, 3.72, 25.78], [-0.91, 1.14, 25.2], [-7.47, 3.77, 25.82], [-5.23, 2.82, 26.46], [-4.88, 0.25, 24.76]], "largest_force_eV_per_A": 0.052}, "notes_on_the_results": {"warnings": ["AgTaF₆'s bare levels, and so the dipole, are those of its partly filled plane, and may be far from a real surface's. So may the line-up, where the crystals hardly bond.", "The joined cell has rearranged, moving an atom of F in AgTaF₆ by 1.9 Å, and another search could end elsewhere.", "Alone, the slab of AgTaF₆ has rearranged, moving an atom of F by 1.2 Å. Its bare levels are that slab's, and the work is measured against it."]}, "run_times": ["structure search with the learned potential PET-MAD and D3 (184 atoms): 418 s on 16 vCPUs (Intel Xeon).", "r²SCAN+rVV10 potentials and edges of a bulk crystal in our DFT code, 2 runs (12 to 16 atoms): 4 to 7 s each on 16 vCPUs (AMD EPYC).", "HSE06 band edges of a bulk crystal in our DFT code, 2 runs (12 to 16 atoms): 7 to 9 s each on 16 vCPUs (AMD EPYC, Intel Xeon).", "r²SCAN+rVV10 relaxation of a slab in our DFT code, 3 runs (64 to 184 atoms): 72 to 1,439 s each on 16 vCPUs (Intel Xeon).", "r²SCAN+rVV10 single point of a slab in our DFT code, 3 runs (64 to 184 atoms): 29 to 138 s each on 16 vCPUs (Intel Xeon)."]}